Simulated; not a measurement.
{"formula": "Ag2SiTe3", "space_group": "Cc", "property": "surface energy and band edges", "of": {"face": "(0 1 0)", "termination": "Te, with SiTe at 0.17 Å beneath it as cut"}, "method": {"name": "r²SCAN+rVV10 on a slab", "program": "dft"}, "notes": ["The cut breaks 3.8 Ag–Te (2.77 Å) and 3.8 Si–Te (2.60 Å) bonds per nm², for the two new faces together.", "The slab is bare and stoichiometric. A learned potential (PET-OMat) chose its cut and starting positions, from which r²SCAN+rVV10 relaxed it.", "The values leave out spin–orbit coupling.", "The remaining notes are on the crystal's structure and ground state.", "r²SCAN+rVV10 puts Cu's and Ag's filled d levels too high, so such a compound's gap is typically 0.6 to 1.1 eV too narrow, and can close.", "With spin–orbit coupling a gap in r²SCAN+rVV10 is usually too narrow, so it needn't be nearer the real one than the gap without."], "caution": "Some of these results are doubtful; see the notes after them.", "structure": {"cell": {"a": 7.431, "b": 13.48, "c": 7.399, "beta": 105.87}, "sites": [["Ag", "4a", 0, 0.0958, 0], ["Ag", "4a", 0.0325, 0.2654, 0.5385], ["Si", "4a", 0.0421, 0.42, 0.0421], ["Te", "4a", 0.3884, 0.4161, 0.1143], ["Te", "4a", 0.3988, 0.0695, 0.1777], ["Te", "4a", 0.4135, 0.2321, 0.6507]], "relaxed_in": "r²SCAN+rVV10", "starting_structure": "a guess, made by putting other elements into another crystal's structure, and relaxing or resizing it with learned potentials", "slab": {"atoms": 24, "thickness_A": 13.5, "surface_cell": {"a": 7.4, "b": 7.43, "gamma": 105.9}}}, "values": {"surface_energy_J_per_m2": null, "ionisation_energy_eV": null, "electron_affinity_eV": null}, "ground_state": {"method": "r²SCAN+rVV10", "program": "dft", "energy_above_hull_meV_per_atom": 21, "magnetic_order": "none"}, "notes_on_the_results": {"notes": ["More than 3.5 Å below the face, neighbouring atoms move 0.6 Å against each other as the slab relaxes, so it may no longer be a piece of this crystal. So its figures are unreliable, and none is given as a value.", "The remaining notes are on the crystal's structure and ground state.", "Another structure of this formula, one built by analogy with a form of Ag₂SiS₃, in space group P2_1/c, lies 6 meV per atom below the crystal."], "on_the_method": {"known_error": "None applies, since it gives no value."}}, "run_times": {"this_property": ["The learned potential PET-OMat, first guess at the structure, which DFT may not use (12 atoms): 12 s on 4 vCPUs (Intel Xeon).", "The learned potential PET-OMat, screening and relaxations of candidate slabs, 5 runs (at most 128 atoms): from 61 s (1 face) to 8.2 min (14 faces) on 16 vCPUs, summing to 15 min.", "r²SCAN+rVV10 single point, 31 runs: from 14 s (24 atoms, 6 k-points, cell with vacuum) to 5.6 min (60 atoms, 48 k-points, cell with vacuum) on 16 vCPUs (AMD EPYC), summing to 51 min.", "r²SCAN+rVV10 single point, 3 runs (12 atoms): from 28 s to 40 s (both of those: 80 k-points) on 4 vCPUs (AMD EPYC), summing to 1.8 min.", "r²SCAN+rVV10 relaxation in a fixed cell, 8 runs (cell with vacuum): from 54 s (24 atoms, 9 k-points, 9 steps) to 4.3 min (60 atoms, 20 k-points, 6 steps) on 16 vCPUs (AMD EPYC), summing to 15 min.", "r²SCAN+rVV10 single point with band energies, 3 runs (cell with vacuum): from 77 s (36 atoms, 16 k-points, bands at 20 k-points) to 4.7 min (60 atoms, 48 k-points, bands at 17 k-points) on 16 vCPUs (AMD EPYC), summing to 7.3 min.", "r²SCAN+rVV10 single point with band energies, 2 runs (12 atoms, bands at 1 k-point): 19 s (45 k-points) and 24 s (4×4×4 k-mesh) on 4 vCPUs (AMD EPYC).", "HSE06 single point with band energies (12 atoms, 45 k-points, bands at 4 k-points): 71 s on 16 vCPUs (AMD EPYC).", "HSE06 single point, 2 runs: 3.1 min (12 atoms, 45 k-points) and 12 min (24 atoms, 6 k-points, cell with vacuum) on 16 vCPUs (AMD EPYC).", "Together these used 28 vCPU-hours.", "These runs were for 10 cuts of its faces together."]}}